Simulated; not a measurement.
{"material": "C2/c Nb₂O₅(100) on R-3c Al₆Ge₅(10-11)", "family": "junctions of semiconductors and insulators", "design": {"substrate": "Al6Ge5", "film": "Nb2O5", "fit": 1}, "method": "One abrupt interface between two stoichiometric slabs in vacuum, at 0 K, with the film strained to the substrate. Indices are on the axes of each space group's standard setting. Each crystal was relaxed beforehand in r²SCAN+rVV10 in VASP. The learned potential PET-MAD ranked its faces and endings, and with D3 chose the arrangement, and but for magnetic metals and some other magnets set the film's thinning and inner displacements and each slab's far face, which DFT holds as they are. r²SCAN+rVV10 in our DFT code (PAW, 480 eV, dipole correction) relaxed up to 6 Å on each side of the interface, and the same atoms of each slab alone, for up to three pairs of endings. The values are those of the pair with the highest work of separation less the cost of its two cuts, which is the potential's less what the bare slabs gain in DFT. That pair's bare substrate is then looked up in a table, made once beforehand, of the slabs that this library's calculations relaxed for the same cut of that face. The lowest in the same cell and on the same k-mesh is taken, unless one on another mesh, or in a smaller cell that tiles this one, is clearly lower. Any with more paired anions is passed over. The table's slab is run as it stands, in this cell and on this k-mesh, and here it's 0.32 J/m² lower than the search's own. So the work of separation, the substrate's bare levels and the dipole are that slab's. The bare film is the search's own, and may not be its lowest. The field that carries the joined cell's band edges to the interface is still fitted with the search's own slab. Band edges are those of the unstrained bulk crystals in HSE06, plus any spin–orbit shift, lined up by the atoms' potentials in each slab's middle, and followed to the interface along any field there. The spin–orbit shifts of Al₆Ge₅ and Nb₂O₅ are from r²SCAN in VASP.", "check_against_measurements": {"summary": "The valence offsets were compared with published measurements on 103 pairs, whatever face was measured, and the conduction offsets on 40, many of them derived from measured gaps. They were 0.91 and 0.93 eV off (root mean square). Half of the valence offsets were within 0.38 eV, but 19 missed by over 1 eV, and the worst by 3.9 eV. Sorted afterwards, those with a face that is said to be made neutral by a partly filled plane, or with a warning of a field, did no better than predicting no change, and those with a gap of over 6 eV were about 1.2 eV off. The work and the dipole are unchecked. About a fifth of the library was added after this comparison: most of its magnets, ordered alloys and semimetals, every crystal of over 24 atoms, and those with Pr, Nd or a noble gas.", "properties": {"valence offset": {"bar": "missed, with a mean error in a change of 0.92 eV, against a bar of 0.35 and 1.76 for predicting no change", "least_change_taken_as_resolved": "0.95 eV"}, "conduction offset": {"bar": "missed, with a mean error in a change of 0.70 eV, against a bar of 0.35 and 1.42 for predicting no change", "least_change_taken_as_resolved": "0.95 eV"}}}, "known_limit": "Our DFT code often warns that a k-mesh, which is shifted off Γ, lacks the crystal's symmetry. For 107 bulk crystals with that warning, the HSE06 gaps were within 0.1 eV of VASP's. Its effect on the slabs is untested.", "warnings": ["Nothing tests how far the two crystals would react in time, or whether this interface could be grown. Other faces, endings or oxygen contents can give very different values."], "caution": "Some of these results are doubtful; see the notes after them.", "substrate": {"formula": "Al6Ge5", "space_group": "R-3c", "lattice_lengths_A": [11.421, 11.421, 11.629], "face": "(10-11)", "cells_in_the_ending": 1, "outer_planes_before_relaxing": "Al, AlGe at 0.8 Å, AlGe at 1.3 Å, Ge at 2.0 Å (the cut goes through a plane of Al₂, and leaves it partly filled, with Al)", "on_the_relaxed_bare_face": "each element's outermost atom lies at a depth of 0.0 Å for Ge and 0.3 Å for Al", "hse06_gap_eV": 0.79, "r2scan_rvv10_gap_without_spin_orbit_coupling_eV": 0.7, "spin_orbit_coupling_included": true, "bare_ionisation_energy_eV": 4.71, "bare_electron_affinity_eV": 3.92}, "film": {"formula": "Nb2O5", "space_group": "C2/c", "lattice_lengths_A": [12.77, 4.868, 5.545], "face": "(100)", "cells_in_the_ending": 1, "outer_planes_before_relaxing": "O₂, Nb₂ at 0.8 Å, O₂ at 1.2 Å, O₂ at 2.5 Å", "on_the_relaxed_bare_face": "each element's outermost atom lies at a depth of 0.0 Å for O and 0.7 Å for Nb", "note": "The lattice lengths are the unstrained crystal's, and the bare levels the strained film's.", "hse06_gap_eV": 4.1, "r2scan_rvv10_gap_without_spin_orbit_coupling_eV": 3.09, "spin_orbit_coupling_included": true, "bare_ionisation_energy_eV": 8.59, "bare_electron_affinity_eV": 4.49}, "fit": "2 cells of Nb₂O₅(100) on 1 of Al₆Ge₅(10-11), with [011] along [1-10-1], in 58.1 Å² and 150 atoms; the film is strained by +4.5% and +3.0% in the plane and −2.6% along its normal", "values": {"valence_offset_eV": -3.73, "conduction_offset_eV": -0.42, "work_of_separation_J_per_m2": 1.42, "shortest_distance_across_A": 1.78, "interface_dipole_eV": 0.14, "alignment": "staggered (type II), with the lower conduction edge in Nb₂O₅ and the higher valence edge in Al₆Ge₅"}, "standard_errors": {}, "definitions": {"valence_offset_eV": "The film's valence edge less the substrate's.", "conduction_offset_eV": "The film's conduction edge less the substrate's.", "work_of_separation_J_per_m2": "The energy to part the interface into two relaxed slabs, with the film still strained.", "shortest_distance_across_A": "The shortest distance between an atom of the substrate and one of the film.", "interface_dipole_eV": "How far joining raises the film's levels against the substrate's, from where a common vacuum level puts them."}, "search": ["the learned potential PET-MAD, with D3's dispersion, relaxed 32 placings, and has a work of separation of 1.84 J/m² for this one, against its own bare slabs", "Al₆Ge₅ ends, before relaxing and in one cell of its face, in Al, AlGe at 0.8 Å, AlGe at 1.3 Å, Ge at 2.0 Å (the cut goes through a plane of Al₂, and leaves it partly filled, with Al)", "Nb₂O₅ ends, before relaxing and in one cell of its face, in O₂, Nb₂ at 0.8 Å, O₂ at 1.2 Å, O₂ at 2.5 Å"], "other_endings": [], "bonding": "shortest distance across 1.78 Å (O–Al, the film's atom first); contacts within 1.17 times their covalent radii and 0.7 Å of both atoms' shortest: O–Al 8.6 per nm² at 1.78–1.86 Å, Nb–Ge 3.4 per nm² at 2.87–2.88 Å", "structure": {"cell_A": [[7.649, 0.0, 0.0], [-0.878, 7.598, 0.0], [0.0, 0.0, 53.76]], "symbols": "Al Al Ge Ge Al Ge Al Ge Ge Al Al Al Al Ge Ge Al Ge Al Ge Ge Al Al Al Al Ge Ge Al Ge Al Ge Ge Al Al Al Al Ge Ge Al Ge Al Ge Ge Al Al Al Al Ge Ge Al Ge Al Ge Ge Al Al Al Al Ge Ge Al Ge Al Ge Ge Al Al O O Nb Nb O O O O O O Nb Nb O O O O Nb Nb O O O O O O Nb Nb O O O O Nb Nb O O O O O O Nb Nb O O O O Nb Nb O O O O O O Nb Nb O O O O Nb Nb O O O O O O Nb Nb O O O O Nb Nb O O O O O O Nb Nb O O", "substrate_atoms": 66, "positions_from_the_learned_potential_A": [[6.13, 3.39, 7.23], [4.46, 6.59, 7.37], [6.7, 1.05, 6.85], [3.73, 4.06, 7.17], [1.03, 0.56, 8.27], [-0.39, 5.58, 8.06], [5.07, 4.87, 9.24], [2.4, 2.59, 8.86], [3.46, 6.91, 9.67], [6.18, 1.14, 9.42], [0.39, 3.79, 9.81], [1.08, 6.36, 10.2], [3.82, 1.62, 10.71], [5.85, 3.26, 11.01], [0.32, 0.43, 11.13], [4.15, 5.34, 11.64], [1.82, 4.62, 12.03], [1.3, 2.21, 12.63], [5.86, 6.58, 12.84], [3.54, 0.97, 13.16], [5.13, 3.05, 13.37], [-0.06, 5.07, 13.81], [2.44, 6.19, 14.03], [5.78, 0.61, 14.46], [-0.28, 2.69, 14.67], [4.17, 4.68, 15.0], [1.96, 1.45, 15.2], [0.56, 6.63, 15.8], [5.87, 5.84, 16.4], [2.91, 3.27, 16.6], [5.26, 0.32, 16.93], [7.15, 2.14, 17.14], [1.22, 4.81, 17.57], [2.04, 7.43, 17.79], [4.64, 2.5, 18.23], [6.53, 4.32, 18.44], [1.22, 1.37, 18.76], [5.04, 6.4, 18.97], [2.7, 5.61, 19.57], [2.18, 3.19, 20.17], [6.74, 7.56, 20.37], [4.42, 1.96, 20.7], [6.01, 4.04, 20.91], [0.82, 6.05, 21.34], [3.32, 7.17, 21.56], [6.66, 1.59, 21.99], [0.6, 3.67, 22.2], [5.05, 5.67, 22.53], [2.83, 2.44, 22.73], [2.31, 0.06, 23.34], [6.75, 6.86, 23.91], [3.78, 4.25, 24.12], [6.1, 1.29, 24.44], [0.36, 3.09, 24.65], [2.16, 5.89, 25.02], [3.79, 0.89, 25.48], [5.53, 3.52, 25.66], [-0.17, 5.31, 25.95], [1.97, 2.34, 26.39], [5.91, 7.31, 26.52], [3.56, 6.51, 27.12], [2.04, 4.55, 27.51], [0.37, 1.3, 27.99], [5.83, 2.55, 27.88], [6.92, 4.65, 28.38], [4.2, 0.82, 28.64], [3.51, 1.78, 46.9], [1.46, 3.77, 46.91], [3.12, 7.44, 46.24], [3.43, 3.5, 46.24], [3.15, 5.59, 46.33], [1.01, 7.48, 46.33], [3.05, 3.2, 44.42], [4.26, 0.27, 44.42], [2.66, 5.65, 43.07], [1.78, 0.37, 43.07], [3.08, 3.97, 42.67], [3.5, 0.15, 42.67], [-0.32, 5.72, 41.94], [4.75, 7.13, 41.94], [3.88, 4.49, 40.84], [2.2, 6.89, 40.85], [0.49, 6.26, 40.1], [4.31, 6.27, 40.1], [0.89, 4.57, 39.71], [6.03, 6.02, 39.7], [3.46, 6.15, 38.39], [0.51, 7.1, 38.39], [3.97, 1.08, 37.06], [2.21, 3.42, 37.07], [3.49, 6.99, 36.67], [3.93, 3.18, 36.68], [4.36, 4.96, 35.93], [1.78, 6.36, 35.93], [4.31, 7.52, 34.8], [3.49, 2.3, 34.8], [5.15, 5.47, 34.17], [1.37, 5.51, 34.15], [1.27, 7.57, 33.65], [3.08, 5.31, 33.66], [0.55, 5.1, 32.32], [5.22, 6.36, 32.34], [4.62, 4.1, 30.67], [2.69, 6.04, 30.65], [0.83, 5.8, 30.68], [4.68, 6.07, 30.66], [1.03, 4.58, 29.05], [3.14, 1.73, 29.79], [6.89, 5.58, 46.9], [4.84, 7.57, 46.91], [-0.27, 3.64, 46.24], [-0.83, 7.3, 46.24], [7.42, 1.79, 46.33], [5.28, 3.68, 46.33], [6.44, 7.0, 44.42], [-0.0, 4.07, 44.42], [6.93, 1.85, 43.07], [5.17, 4.17, 43.07], [7.34, 0.17, 42.67], [6.89, 3.95, 42.67], [3.95, 1.92, 41.94], [1.37, 3.33, 41.94], [0.5, 0.69, 40.84], [6.46, 3.09, 40.85], [4.75, 2.46, 40.1], [0.93, 2.47, 40.1], [5.15, 0.77, 39.71], [2.65, 2.22, 39.7], [0.08, 2.35, 38.39], [4.77, 3.3, 38.39], [-0.3, 4.88, 37.06], [5.6, 7.22, 37.07], [0.1, 3.19, 36.67], [-0.33, 6.98, 36.68], [0.98, 1.16, 35.93], [6.05, 2.56, 35.93], [0.95, 3.73, 34.81], [6.88, 6.1, 34.79], [1.76, 1.68, 34.09], [5.61, 1.7, 34.11], [5.57, 3.82, 33.67], [7.34, 1.5, 33.67], [4.85, 1.62, 32.33], [1.87, 2.46, 32.29], [1.18, 0.02, 30.98], [7.19, 2.58, 30.8], [5.37, 2.38, 30.68], [1.4, 1.77, 30.59], [5.37, 0.32, 29.98], [6.51, 5.73, 29.76]], "relaxed_positions_A": [[6.13, 3.39, 7.23], [4.46, 6.59, 7.37], [6.7, 1.05, 6.85], [3.73, 4.06, 7.17], [1.03, 0.56, 8.27], [-0.39, 5.58, 8.06], [5.07, 4.87, 9.24], [2.4, 2.59, 8.86], [3.46, 6.91, 9.67], [6.18, 1.14, 9.42], [0.39, 3.79, 9.81], [1.08, 6.36, 10.2], [3.82, 1.62, 10.71], [5.85, 3.26, 11.01], [0.32, 0.43, 11.13], [4.15, 5.34, 11.64], [1.82, 4.62, 12.03], [1.3, 2.21, 12.63], [5.86, 6.58, 12.84], [3.54, 0.97, 13.16], [5.13, 3.05, 13.37], [-0.06, 5.07, 13.81], [2.44, 6.19, 14.03], [5.78, 0.61, 14.46], [-0.28, 2.69, 14.67], [4.17, 4.68, 15.0], [1.96, 1.45, 15.2], [0.56, 6.63, 15.8], [5.87, 5.84, 16.4], [2.91, 3.27, 16.6], [5.26, 0.32, 16.93], [7.15, 2.14, 17.14], [1.22, 4.81, 17.57], [2.04, 7.43, 17.79], [4.64, 2.5, 18.23], [6.53, 4.32, 18.44], [1.22, 1.37, 18.76], [5.04, 6.4, 18.97], [2.7, 5.61, 19.57], [2.18, 3.19, 20.17], [6.74, 7.56, 20.37], [4.42, 1.96, 20.7], [6.01, 4.04, 20.91], [0.82, 6.05, 21.34], [3.32, 7.17, 21.56], [6.66, 1.59, 21.99], [0.6, 3.67, 22.2], [5.05, 5.67, 22.53], [2.83, 2.44, 22.73], [2.31, 0.05, 23.35], [6.75, 6.85, 23.93], [3.76, 4.27, 24.11], [6.12, 1.29, 24.47], [0.35, 3.09, 24.66], [2.14, 5.87, 25.05], [3.78, 0.88, 25.47], [5.51, 3.54, 25.68], [-0.2, 5.3, 26.0], [1.98, 2.36, 26.38], [5.91, 7.3, 26.55], [3.54, 6.5, 27.15], [2.05, 4.52, 27.58], [0.35, 1.34, 27.98], [5.76, 2.6, 27.91], [6.92, 4.65, 28.45], [4.19, 0.81, 28.67], [3.5, 1.76, 46.94], [1.45, 3.76, 46.94], [3.11, 7.43, 46.28], [3.43, 3.49, 46.28], [3.15, 5.58, 46.37], [1.01, 7.47, 46.37], [3.04, 3.18, 44.46], [4.25, 0.25, 44.46], [2.66, 5.64, 43.11], [1.77, 0.36, 43.11], [3.07, 3.95, 42.71], [3.49, 0.13, 42.71], [-0.32, 5.71, 41.98], [4.75, 7.11, 41.98], [3.88, 4.47, 40.88], [2.19, 6.87, 40.89], [0.48, 6.24, 40.14], [4.31, 6.25, 40.13], [0.88, 4.55, 39.75], [6.03, 6.01, 39.74], [3.46, 6.13, 38.42], [0.5, 7.09, 38.43], [3.96, 1.06, 37.1], [2.2, 3.41, 37.11], [3.48, 6.97, 36.71], [3.92, 3.17, 36.71], [4.36, 4.94, 35.97], [1.78, 6.35, 35.97], [4.3, 7.49, 34.86], [3.48, 2.3, 34.86], [5.15, 5.47, 34.19], [1.34, 5.5, 34.17], [1.26, 7.57, 33.7], [3.06, 5.29, 33.72], [0.5, 5.13, 32.38], [5.2, 6.33, 32.39], [4.61, 4.09, 30.69], [2.68, 6.06, 30.69], [0.78, 5.82, 30.72], [4.62, 6.06, 30.69], [1.02, 4.56, 29.09], [3.13, 1.74, 29.79], [6.88, 5.56, 46.94], [4.84, 7.56, 46.94], [-0.27, 3.63, 46.28], [-0.84, 7.29, 46.28], [7.41, 1.78, 46.37], [5.27, 3.67, 46.37], [6.43, 6.98, 44.46], [-0.01, 4.05, 44.46], [6.92, 1.84, 43.11], [5.16, 4.16, 43.11], [7.34, 0.15, 42.71], [6.88, 3.93, 42.71], [3.94, 1.91, 41.98], [1.36, 3.31, 41.98], [0.49, 0.68, 40.88], [6.45, 3.07, 40.89], [4.75, 2.44, 40.14], [0.92, 2.45, 40.13], [5.15, 0.75, 39.75], [2.64, 2.21, 39.74], [0.07, 2.33, 38.42], [4.77, 3.29, 38.43], [-0.3, 4.86, 37.1], [5.59, 7.21, 37.11], [0.1, 3.17, 36.71], [-0.34, 6.97, 36.71], [0.97, 1.15, 35.97], [6.04, 2.55, 35.97], [0.93, 3.7, 34.87], [6.88, 6.09, 34.86], [1.75, 1.69, 34.13], [5.59, 1.68, 34.16], [5.56, 3.8, 33.71], [7.32, 1.49, 33.73], [4.81, 1.58, 32.4], [1.82, 2.48, 32.34], [1.19, 0.06, 31.0], [7.13, 2.52, 30.82], [5.3, 2.35, 30.74], [1.39, 1.81, 30.62], [5.35, 0.34, 30.0], [6.49, 5.76, 29.78]], "largest_force_eV_per_A": 0.05}, "notes_on_the_results": {"warnings": ["Alone, the slab of Al₆Ge₅ has states deep in its gap, as a face that isn't fully reconstructed does. Its bare levels, the dipole and the work may therefore be far from a real surface's, and so may the line-up where the crystals hardly bond.", "The slab of Nb₂O₅ carries a field, by which its levels are put 0.31 eV lower at the interface than in its middle. The values are less sure for that.", "Alone, the slab of Nb₂O₅ has states deep in its gap, as a face that isn't fully reconstructed does. Its bare levels, the dipole and the work may therefore be far from a real surface's, and so may the line-up where the crystals hardly bond.", "Alone, the slab of Al₆Ge₅ has rearranged, moving an atom of Al by 2.1 Å. Its bare levels are that slab's, and the work is measured against it.", "The method joins the film to the table's slab again only where under 0.5 J/m² of work is left, so this joined cell is the search's own, and may not be the lowest. A lower one would have a higher work, and could have another line-up and dipole.", "The comparison with measurements had each search's own bare slabs and joined cell, so it doesn't test a work that is found this way."]}, "run_times": ["structure search with the learned potential PET-MAD and D3 (150 atoms): 292 s on 16 vCPUs (Intel Xeon).", "r²SCAN+rVV10 potentials and edges of a bulk crystal in our DFT code, 2 runs (14 to 22 atoms): 7 to 8 s each on 16 vCPUs (AMD EPYC, Intel Xeon).", "HSE06 band edges of a bulk crystal in our DFT code (22 atoms): 8 s on 60 vCPUs (AMD EPYC).", "HSE06 band edges of a bulk crystal in our DFT code (14 atoms): 19 s on 16 vCPUs (Intel Xeon).", "r²SCAN+rVV10 relaxation of a slab in our DFT code, 3 runs (66 to 150 atoms): 69 to 379 s each on 16 vCPUs (Intel Xeon).", "r²SCAN+rVV10 single point of a slab in our DFT code, 3 runs (66 to 150 atoms): 99 to 363 s each on 16 vCPUs (Intel Xeon).", "r²SCAN+rVV10 single point of the table's slab in our DFT code (66 atoms): 45 s on 16 vCPUs (AMD EPYC).", "HSE06 band edges of Al₆Ge₅, at listed points and over the zone, in our DFT code (22 atoms): 22 s on 16 vCPUs (AMD EPYC).", "HSE06 band edges of Nb₂O₅, at listed points and over the zone, in our DFT code (14 atoms): 18 s on 16 vCPUs (AMD EPYC)."]}